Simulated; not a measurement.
{"material": "P-3m1 GeSb₄Te₇(0001) on Pnna GeAsSe(001)", "family": "junctions of semiconductors and insulators", "design": {"substrate": "GeAsSe", "film": "GeSb4Te7", "fit": 1}, "method": "Our DFT code. r²SCAN+rVV10 with PAW at 480 eV and a dipole correction, on two stoichiometric slabs that meet at one interface, in vacuum. A metal's slab is about 12 Å thick, and another's about 18 to 22 Å, or less in the densest crystals. The learned potential PET-MAD, with D3, thins the strained film, relaxes each slab's far face, and searches the placings of a few stored endings. It moves a magnetic metal, and some other magnets, only as a whole, and those thin as a usual metal does. For up to three pairs of endings, DFT then relaxes up to 6 Å on each side of the interface, with the rest of the film rigid, and the same atoms of each slab alone. The values are those of the pair with the highest work of separation less the cost of its two cuts, which is the potential's less what the bare slabs gain in DFT. Band edges are the unstrained bulk crystals' in HSE06, plus spin–orbit shifts from r²SCAN in VASP where an element is as heavy as Cu (in a magnet, only with Se, Br, Te or I). They are lined up by the atoms' potentials in each slab's middle, and followed to the interface along any field there. Where a metal's carriers enter r²SCAN's own bands, they are read just behind the relaxed atoms. The crystals were relaxed once beforehand in VASP's r²SCAN+rVV10, and PET-MAD ranked their faces.", "check_against_measurements": {"summary": "The valence offsets were compared with published measurements on 103 pairs, whatever face was measured, and the conduction offsets on 40, many of them derived from measured gaps. They were 0.91 and 0.93 eV off (root mean square). Half of the valence offsets were within 0.38 eV, but 19 missed by over 1 eV, and the worst by 3.9 eV. Sorted afterwards, those with a face that is said to be made neutral by a partly filled plane, or with a warning of a field, did no better than predicting no change, and those with a gap of over 6 eV were about 1.2 eV off. The work and the dipole are unchecked. About a fifth of the library was added after this comparison: most of its magnets, ordered alloys and semimetals, every crystal of over 24 atoms, and those with Pr, Nd or a noble gas.", "properties": {"valence offset": {"bar": "missed, with a mean error in a change of 0.92 eV, against a bar of 0.35 and 1.76 for predicting no change", "least_change_taken_as_resolved": "0.95 eV"}, "conduction offset": {"bar": "missed, with a mean error in a change of 0.70 eV, against a bar of 0.35 and 1.42 for predicting no change", "least_change_taken_as_resolved": "0.95 eV"}}}, "no_result": "The band edges of bulk GeSb₄Te₇ couldn't be calculated, so no DFT was run on the interface. The electrons did not reach self-consistency.", "run_times": ["r²SCAN+rVV10 potentials and edges of a bulk crystal in our DFT code, 2 runs (12 to 24 atoms): 17 to 32 s each on 16 vCPUs (AMD EPYC, Intel Xeon).", "HSE06 band edges of a bulk crystal in our DFT code (24 atoms): 33 s on 60 vCPUs (Intel Xeon).", "HSE06 band edges of a bulk crystal in our DFT code (12 atoms): 36 s on 16 vCPUs (AMD EPYC).", "structure search with the learned potential PET-MAD and D3 (264 atoms): 412 s on 16 vCPUs (AMD EPYC)."]}